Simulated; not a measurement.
{"series": "Paramagnetic Pt on a site of a group-IV crystal, at the charge -1, with S = 3/2", "what_changes": "the host or the site, and with them perhaps the atom that holds the spin", "about": "These values are gathered from the members' own records, and the series may have further members that aren't given here. A pair of members is compared in the methods that have both. The methods disagree on it if two put it in opposite orders, each by more than any stated margin, and it's otherwise too close to tell if one is within that margin. Signs are counted likewise. A percentage is null where the mean size is within the margin. Agreement between methods doesn't show that they're right.", "quantities": [{"quantity": "the isotropic hyperfine coupling of ¹⁹⁵Pt, in MHz", "methods_and_checks": ["These are calculated by DFT in VASP, in HSE06, a dielectric-dependent PBE0, r²SCAN and PBEsol, all at HSE06's static structure, with no spin–orbit coupling. Even in the hybrids, a small isotropic part can be off by tens of per cent or more for that reason, as each record's tests on radicals show. Each cell has one k-point. For the same spin density a coupling goes as 1/S. Against measured couplings, HSE06's median error in size was 7% for nuclei other than transition-metal guests' own, which passed our check, and 39% for those, which missed it: d³ and d⁵ ions were too small, and the d⁷ and d⁸ ions of Co, Ni and Cu too large."], "members": [{"member": "Pt_C(-1) in diamond", "note": "the PAW file's error in its metal's a is large", "HSE06": -631.0, "DD-PBE0": -553.0, "r²SCAN": -650.0, "PBEsol": -295.0}, {"member": "Pt_Si(-1) in 3C-SiC", "note": "its own record has a further note; the PAW file's error in its metal's a is large", "HSE06": -496.0, "DD-PBE0": -417.0, "r²SCAN": -402.0, "PBEsol": -192.0}, {"member": "Pt_Si(-1) in 4H-SiC", "note": "on the hexagonal site of Si; the PAW file's error in its metal's a is large", "HSE06": -513.0, "DD-PBE0": -439.0, "r²SCAN": -407.0, "PBEsol": -254.0}], "agreement": {"margin": 1.0, "all methods": {"on_each_member's_sign": {"agree": 3, "disagree": 0}, "on_each_pair's_order": {"agree": 3, "disagree": 0}}, "DD-PBE0 against HSE06": {"on_each_member's_sign": {"agree": 3, "disagree": 0}, "on_each_pair's_order": {"agree": 3, "disagree": 0}, "mean_difference": 77.0, "mean_absolute_difference_as_percent_of_the_mean_size": 14.1, "mean_absolute_difference_in_changes_between_members_as_percent_of_their_mean_size": 3.7}, "r²SCAN against HSE06": {"on_each_member's_sign": {"agree": 3, "disagree": 0}, "on_each_pair's_order": {"agree": 3, "disagree": 0}, "mean_difference": 60.3, "mean_absolute_difference_as_percent_of_the_mean_size": 13.4, "mean_absolute_difference_in_changes_between_members_as_percent_of_their_mean_size": 92.6}, "PBEsol against HSE06": {"on_each_member's_sign": {"agree": 3, "disagree": 0}, "on_each_pair's_order": {"agree": 3, "disagree": 0}, "mean_difference": 300.0, "mean_absolute_difference_as_percent_of_the_mean_size": 54.8, "mean_absolute_difference_in_changes_between_members_as_percent_of_their_mean_size": 57.0}}}, {"quantity": "the net spin in the space that is nearer to the guest than to any other atom, in electrons", "methods_and_checks": ["These are calculated by DFT in VASP, in HSE06, a dielectric-dependent PBE0, r²SCAN and PBEsol, all at HSE06's static structure, with no spin–orbit coupling. Even in the hybrids, a small isotropic part can be off by tens of per cent or more for that reason, as each record's tests on radicals show. Each cell has one k-point. For the same spin density a coupling goes as 1/S. Against measured couplings, HSE06's median error in size was 7% for nuclei other than transition-metal guests' own, which passed our check, and 39% for those, which missed it: d³ and d⁵ ions were too small, and the d⁷ and d⁸ ions of Co, Ni and Cu too large."], "members": [{"member": "Pt_C(-1) in diamond", "note": "the PAW file's error in its metal's a is large", "HSE06": 0.908, "DD-PBE0": 0.889, "r²SCAN": 0.852, "PBEsol": 0.813}, {"member": "Pt_Si(-1) in 3C-SiC", "note": "its own record has a further note; the PAW file's error in its metal's a is large", "HSE06": 0.924, "DD-PBE0": 0.841, "r²SCAN": 0.801, "PBEsol": 0.585}, {"member": "Pt_Si(-1) in 4H-SiC", "note": "on the hexagonal site of Si; the PAW file's error in its metal's a is large", "HSE06": 1.064, "DD-PBE0": 1.019, "r²SCAN": 1.011, "PBEsol": 0.911}], "agreement": {"margin": 0.02, "all methods": {"on_each_member's_sign": {"agree": 3, "disagree": 0}, "on_each_pair's_order": {"agree": 2, "disagree": 0, "too_close_to_tell": 1}}, "DD-PBE0 against HSE06": {"on_each_member's_sign": {"agree": 3, "disagree": 0}, "on_each_pair's_order": {"agree": 2, "disagree": 0, "too_close_to_tell": 1}, "mean_difference": -0.049, "mean_absolute_difference_as_percent_of_the_mean_size": 5.1, "mean_absolute_difference_in_changes_between_members_as_percent_of_their_mean_size": 41.0}, "r²SCAN against HSE06": {"on_each_member's_sign": {"agree": 3, "disagree": 0}, "on_each_pair's_order": {"agree": 2, "disagree": 0, "too_close_to_tell": 1}, "mean_difference": -0.0773, "mean_absolute_difference_as_percent_of_the_mean_size": 8.0, "mean_absolute_difference_in_changes_between_members_as_percent_of_their_mean_size": 44.9}, "PBEsol against HSE06": {"on_each_member's_sign": {"agree": 3, "disagree": 0}, "on_each_pair's_order": {"agree": 2, "disagree": 0, "too_close_to_tell": 1}, "mean_difference": -0.196, "mean_absolute_difference_as_percent_of_the_mean_size": 20.3, "mean_absolute_difference_in_changes_between_members_as_percent_of_their_mean_size": 156.4}}}]}